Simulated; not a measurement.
{"series": "Ordered monolayers: R = 1H,1H,2H,2H-perfluorohexyl; bare Cu(111); 3.64 molecules per nm²", "what_changes": "the head", "about": "These values are gathered from the members' own records, and the series may have further members that aren't given here. A pair of members is compared in the methods that have both. The methods disagree on it if two put it in opposite orders, each by more than any stated margin, and it's otherwise too close to tell if one is within that margin. Signs are counted likewise. A percentage is null where the mean size is within the margin. Agreement between methods doesn't show that they're right.", "quantities": [{"quantity": "the energy of the equation, per molecule, in eV", "methods_and_checks": ["Plane-wave PAW DFT in VASP 6.6.1, at 0 K with no vibrations. rev-vdW-DF2 relaxed the structures, and r²SCAN+rVV10, optB88-vdW and BEEF-vdW are single points on those. These calculations missed our marks against measured monolayers, as their changes of work function are off by 69 to 87%, mostly too negative, and their energies are unchecked. A second, harder search of 55 random layers found a packing over 0.1 eV lower for 3 of them, by up to 0.3 eV (16%). It moved their changes of work function, which depend strongly on the packing, by about 0.14 eV (12%) on average, and by up to 1.6 eV."], "members": [{"member": "R–COOH → RCOO* + ½ H₂", "rev-vdW-DF2": -0.99, "r²SCAN+rVV10": -1.33, "optB88-vdW": -1.36, "BEEF-vdW": -0.89}, {"member": "R–PO(OH)₂ → RPO₃H* + ½ H₂", "rev-vdW-DF2": -1.69, "r²SCAN+rVV10": -2.1, "optB88-vdW": -2.08, "BEEF-vdW": -1.36}, {"member": "R–SH → RS* + ½ H₂", "rev-vdW-DF2": -1.53, "r²SCAN+rVV10": -1.86, "optB88-vdW": -1.79, "BEEF-vdW": -1.27}], "agreement": {"margin": 0.1, "all methods": {"on_each_member's_sign": {"agree": 3, "disagree": 0}, "on_each_pair's_order": {"agree": 2, "disagree": 0, "too_close_to_tell": 1}}, "r²SCAN+rVV10 against rev-vdW-DF2": {"on_each_member's_sign": {"agree": 3, "disagree": 0}, "on_each_pair's_order": {"agree": 3, "disagree": 0}, "mean_difference": -0.36, "mean_absolute_difference_as_percent_of_the_mean_size": 25.7, "mean_absolute_difference_in_changes_between_members_as_percent_of_their_mean_size": 11.4}, "optB88-vdW against rev-vdW-DF2": {"on_each_member's_sign": {"agree": 3, "disagree": 0}, "on_each_pair's_order": {"agree": 3, "disagree": 0}, "mean_difference": -0.34, "mean_absolute_difference_as_percent_of_the_mean_size": 24.2, "mean_absolute_difference_in_changes_between_members_as_percent_of_their_mean_size": 18.6}, "BEEF-vdW against rev-vdW-DF2": {"on_each_member's_sign": {"agree": 3, "disagree": 0}, "on_each_pair's_order": {"agree": 2, "disagree": 0, "too_close_to_tell": 1}, "mean_difference": 0.23, "mean_absolute_difference_as_percent_of_the_mean_size": 16.4, "mean_absolute_difference_in_changes_between_members_as_percent_of_their_mean_size": 32.9}}}, {"quantity": "the change of work function, in eV", "methods_and_checks": ["Plane-wave PAW DFT in VASP 6.6.1, at 0 K with no vibrations. rev-vdW-DF2 relaxed the structures, and r²SCAN+rVV10, optB88-vdW and BEEF-vdW are single points on those. These calculations missed our marks against measured monolayers, as their changes of work function are off by 69 to 87%, mostly too negative, and their energies are unchecked. A second, harder search of 55 random layers found a packing over 0.1 eV lower for 3 of them, by up to 0.3 eV (16%). It moved their changes of work function, which depend strongly on the packing, by about 0.14 eV (12%) on average, and by up to 1.6 eV."], "members": [{"member": "R–COOH → RCOO* + ½ H₂", "rev-vdW-DF2": 1.06, "r²SCAN+rVV10": 1.02, "optB88-vdW": 1.12, "BEEF-vdW": 1.25}, {"member": "R–PO(OH)₂ → RPO₃H* + ½ H₂", "rev-vdW-DF2": 0.42, "r²SCAN+rVV10": 0.37, "optB88-vdW": 0.47, "BEEF-vdW": 0.6}, {"member": "R–SH → RS* + ½ H₂", "rev-vdW-DF2": 0.27, "r²SCAN+rVV10": 0.25, "optB88-vdW": 0.33, "BEEF-vdW": 0.44}], "agreement": {"margin": 0.3, "all methods": {"on_each_member's_sign": {"agree": 2, "disagree": 0, "too_close_to_tell": 1}, "on_each_pair's_order": {"agree": 2, "disagree": 0, "too_close_to_tell": 1}}, "r²SCAN+rVV10 against rev-vdW-DF2": {"on_each_member's_sign": {"agree": 2, "disagree": 0, "too_close_to_tell": 1}, "on_each_pair's_order": {"agree": 2, "disagree": 0, "too_close_to_tell": 1}, "mean_difference": -0.0367, "mean_absolute_difference_as_percent_of_the_mean_size": 6.3, "mean_absolute_difference_in_changes_between_members_as_percent_of_their_mean_size": 3.8}, "optB88-vdW against rev-vdW-DF2": {"on_each_member's_sign": {"agree": 2, "disagree": 0, "too_close_to_tell": 1}, "on_each_pair's_order": {"agree": 2, "disagree": 0, "too_close_to_tell": 1}, "mean_difference": 0.0567, "mean_absolute_difference_as_percent_of_the_mean_size": 9.7, "mean_absolute_difference_in_changes_between_members_as_percent_of_their_mean_size": 1.3}, "BEEF-vdW against rev-vdW-DF2": {"on_each_member's_sign": {"agree": 2, "disagree": 0, "too_close_to_tell": 1}, "on_each_pair's_order": {"agree": 2, "disagree": 0, "too_close_to_tell": 1}, "mean_difference": 0.18, "mean_absolute_difference_as_percent_of_the_mean_size": 30.9, "mean_absolute_difference_in_changes_between_members_as_percent_of_their_mean_size": 2.5}}}]}